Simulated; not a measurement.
{"material": "Ia-3 Lu₂O₃(110) on F-43m AlAs(110)", "family": "junctions of semiconductors and insulators", "design": {"substrate": "AlAs", "film": "Lu2O3", "fit": 1}, "method": "One abrupt interface between two stoichiometric slabs in vacuum, at 0 K, with the film strained to the substrate. Indices are on the axes of each space group's standard setting. Each crystal was relaxed beforehand in r²SCAN+rVV10 in VASP. The learned potential PET-MAD ranked its faces and endings, and with D3 chose the arrangement, and but for magnetic metals and some other magnets set the film's thinning and inner displacements and each slab's far face, which DFT holds as they are. r²SCAN+rVV10 in our DFT code (PAW, 480 eV, dipole correction) relaxed up to 6 Å on each side of the interface, and the same atoms of each slab alone, for up to three pairs of endings. The values are those of the pair with the highest work of separation less the cost of its two cuts, which is the potential's less what the bare slabs gain in DFT. Band edges are those of the unstrained bulk crystals in HSE06, plus any spin–orbit shift from r²SCAN in VASP, lined up by the atoms' potentials in each slab's middle, and followed to the interface along any field there.", "check_against_measurements": {"summary": "The valence offsets were compared with published measurements on 103 pairs, whatever face was measured, and the conduction offsets on 40, many of them derived from measured gaps. They were 0.91 and 0.93 eV off (root mean square). Half of the valence offsets were within 0.38 eV, but 19 missed by over 1 eV, and the worst by 3.9 eV. Sorted afterwards, those with a face that is said to be made neutral by a partly filled plane, or with a warning of a field, did no better than predicting no change, and those with a gap of over 6 eV were about 1.2 eV off. The work and the dipole are unchecked. About a fifth of the library was added after this comparison: most of its magnets, ordered alloys and semimetals, every crystal of over 24 atoms, and those with Pr, Nd or a noble gas.", "properties": {"valence offset": {"bar": "missed, with a mean error in a change of 0.92 eV, against a bar of 0.35 and 1.76 for predicting no change", "least_change_taken_as_resolved": "0.95 eV"}, "conduction offset": {"bar": "missed, with a mean error in a change of 0.70 eV, against a bar of 0.35 and 1.42 for predicting no change", "least_change_taken_as_resolved": "0.95 eV"}}}, "warnings": ["The 4f electrons of Lu are held in the core, as for a trivalent atom, by pslibrary's PAW files with an added f projector that was set by agreement with VASP.", "Only those faces of Lu₂O₃ that have small cells were tried, so it may have one of lower energy.", "Nothing tests how far the two crystals would react in time, or whether this interface could be grown. Other faces, endings or oxygen contents can give very different values."], "caution": "Some of these results are doubtful; see the notes after them.", "substrate": {"formula": "AlAs", "space_group": "F-43m", "face": "(110)", "cells_in_the_ending": 1, "outer_planes_before_relaxing": "AlAs, AlAs at 2.0 Å", "on_the_relaxed_bare_face": "each element's outermost atom lies at a depth of 0.0 Å for As and 0.7 Å for Al", "hse06_gap_eV": 1.98, "r2scan_rvv10_gap_without_spin_orbit_coupling_eV": 1.76, "spin_orbit_coupling_included": true, "bare_ionisation_energy_eV": 5.74, "bare_electron_affinity_eV": 3.76}, "film": {"formula": "Lu2O3", "space_group": "Ia-3", "face": "(110)", "cells_in_the_ending": 1, "outer_planes_before_relaxing": "Lu₃O₃, LuO₃ at 0.4 Å, LuO₃ at 1.8 Å, Lu₃O₂ at 2.2 Å", "on_the_relaxed_bare_face": "each element's outermost atom lies at a depth of 0.0 Å for O and 0.1 Å for Lu", "note": "The lattice lengths are the unstrained crystal's, and the bare levels the strained film's.", "hse06_gap_eV": 5.72, "r2scan_rvv10_gap_without_spin_orbit_coupling_eV": 4.64, "spin_orbit_coupling_included": true, "bare_ionisation_energy_eV": 5.97, "bare_electron_affinity_eV": 0.25}, "fit": "2 cells of Lu₂O₃(110) on 6 of AlAs(110), with [001] along [1-1-1], in 136.3 Å² and 308 atoms; the film is strained by −4.1% and −4.1% in the plane and +4.0% along its normal", "values": {"valence_offset_eV": -2.36, "conduction_offset_eV": 1.37, "work_of_separation_J_per_m2": 1.06, "shortest_distance_across_A": 1.78, "interface_dipole_eV": -2.14, "alignment": "straddling (type I), with the lower conduction edge in AlAs and the higher valence edge in AlAs"}, "standard_errors": {}, "definitions": {"valence_offset_eV": "The film's valence edge less the substrate's.", "conduction_offset_eV": "The film's conduction edge less the substrate's.", "work_of_separation_J_per_m2": "The energy to part the interface into two relaxed slabs, with the film still strained.", "shortest_distance_across_A": "The shortest distance between an atom of the substrate and one of the film.", "interface_dipole_eV": "How far joining raises the film's levels against the substrate's, from where a common vacuum level puts them."}, "search": ["the learned potential PET-MAD, with D3's dispersion, relaxed 64 placings of 2 pairs of endings, and has a work of separation of 1.11 J/m² for this one", "AlAs ends, before relaxing and in one cell of its face, in AlAs, AlAs at 2.0 Å", "Lu₂O₃ ends, before relaxing and in one cell of its face, in Lu₃O₃, LuO₃ at 0.4 Å, LuO₃ at 1.8 Å, Lu₃O₂ at 2.2 Å"], "other_endings": ["in the same DFT with Lu₂O₃ ending in LuO₃, Lu₃O₂ at 0.4 Å, O at 0.6 Å, Lu₃O₃ at 2.0 Å, which ranks 0.11 J/m² behind: valence offset −2.32 eV, conduction offset +1.41 eV, dipole −1.87 eV and work of separation 0.95 J/m², with a bare ionisation energy of 6.20 eV for Lu₂O₃ and O–Al nearest across (its joined cell's furthest atom, of O, moved 1.40 Å; less sure, for a rearranged joined cell)"], "bonding": "shortest distance across 1.78 Å (O–Al, the film's atom first); contacts within 1.17 times their covalent radii and 0.7 Å of both atoms' shortest: O–Al 2.9 per nm² at 1.78–1.86 Å, Lu–As 5.9 per nm² at 2.80–3.09 Å, Lu–Al 1.5 per nm² at 3.37–3.42 Å", "structure": {"cell_A": [[8.015, 5.667, 0.0], [-8.015, 11.334, 0.0], [0.0, 0.0, 50.4]], "symbols": "Al As Al As Al As Al As Al As Al As Al As Al As Al As Al As Al As Al As Al As Al As Al As Al As Al As Al As Al As Al As Al As Al As Al As Al As Al As Al As Al As Al As Al As Al As Al As Al As Al As Al As Al As Al As Al As Al As Al As Al As Al As Al As Al As Al As Al As Al As Al As Al As Al As Al As Al As Al As Al As Al As O Lu O O Lu Lu O O Lu O Lu O O O Lu Lu O O O Lu O Lu O O Lu Lu O O Lu O Lu O O O Lu Lu O O O Lu O Lu O O Lu Lu O O Lu O Lu O O O Lu Lu O O O Lu O Lu O O Lu Lu O O Lu O Lu O O O Lu Lu O O O Lu O Lu O O Lu Lu O O Lu O Lu O O O Lu Lu O O O Lu O Lu O O Lu Lu O O Lu O Lu O O O Lu Lu O O O Lu O Lu O O Lu Lu O O Lu O Lu O O O Lu Lu O O O Lu O Lu O O Lu Lu O O Lu O Lu O O O Lu Lu O O O Lu O Lu O O Lu Lu O O Lu O Lu O O O Lu Lu O O O Lu O Lu O O Lu Lu O O Lu O Lu O O O Lu Lu O O O Lu", "substrate_atoms": 108, "positions_from_the_learned_potential_A": [[4.0, 10.91, 7.89], [-2.01, 9.75, 7.21], [-2.0, 8.52, 9.33], [-4.01, 7.09, 9.44], [4.01, 11.32, 11.45], [-2.0, 9.89, 11.41], [-2.0, 8.5, 13.43], [-4.01, 7.08, 13.43], [-4.01, 5.67, 15.43], [-2.0, 9.92, 15.43], [-2.0, 8.5, 17.44], [-4.01, 7.08, 17.44], [3.97, 11.37, 19.45], [-2.02, 9.91, 19.48], [-2.04, 8.5, 21.52], [-4.06, 7.07, 21.5], [3.65, 11.13, 23.38], [-1.99, 9.7, 23.65], [-4.01, 10.91, 7.89], [-2.01, 15.41, 7.21], [-2.0, 14.18, 9.33], [-4.01, 12.76, 9.44], [-4.01, 11.32, 11.45], [-2.0, 15.56, 11.41], [-2.0, 14.17, 13.43], [-4.01, 12.75, 13.43], [-4.01, 11.33, 15.43], [-2.0, 15.58, 15.43], [-2.0, 14.17, 17.44], [-4.01, 12.75, 17.44], [-4.0, 11.34, 19.49], [-1.94, 15.52, 19.46], [-1.91, 14.07, 21.46], [-3.96, 12.73, 21.57], [-3.79, 11.4, 23.71], [5.99, 4.27, 23.37], [-0.0, 16.57, 7.89], [2.0, 4.08, 7.21], [2.0, 2.85, 9.33], [-0.0, 1.43, 9.44], [0.0, 16.99, 11.45], [2.0, 4.22, 11.41], [2.0, 2.83, 13.43], [0.0, 1.42, 13.43], [0.0, 0.0, 15.43], [2.0, 4.25, 15.43], [2.0, 2.83, 17.44], [0.0, 1.42, 17.44], [-8.01, 11.33, 19.39], [2.02, 4.24, 19.44], [2.09, 2.86, 21.48], [-0.01, 1.59, 21.31], [-0.04, 16.75, 22.78], [1.97, 4.32, 23.43], [-0.0, 5.24, 7.89], [2.0, 9.75, 7.21], [2.0, 8.52, 9.33], [-0.0, 7.09, 9.44], [0.0, 5.65, 11.45], [2.0, 9.89, 11.41], [2.0, 8.5, 13.43], [-0.0, 7.08, 13.43], [-0.0, 5.67, 15.43], [2.0, 9.92, 15.43], [2.0, 8.5, 17.44], [0.0, 7.08, 17.44], [-0.01, 5.67, 19.45], [1.97, 9.95, 19.38], [1.91, 8.36, 21.2], [-0.09, 7.01, 21.48], [-0.14, 5.66, 23.6], [2.07, 9.35, 23.3], [-0.0, 10.91, 7.89], [-6.01, 9.75, 7.21], [-6.01, 8.52, 9.33], [-0.0, 12.76, 9.44], [0.0, 11.32, 11.45], [-6.01, 9.89, 11.41], [-6.01, 8.5, 13.43], [-0.0, 12.75, 13.43], [-0.0, 11.33, 15.43], [-6.01, 9.92, 15.43], [-6.01, 8.5, 17.44], [0.0, 12.75, 17.44], [-0.02, 11.37, 19.51], [-6.02, 9.92, 19.45], [1.97, 14.17, 21.46], [0.07, 12.63, 21.68], [0.23, 10.81, 23.58], [-6.0, 10.06, 23.42], [4.0, 5.24, 7.89], [-2.01, 4.08, 7.21], [-2.0, 2.85, 9.33], [4.01, 7.09, 9.44], [4.01, 5.65, 11.45], [-2.0, 4.22, 11.41], [6.01, 8.5, 13.43], [4.01, 7.08, 13.43], [4.01, 5.67, 15.43], [-2.0, 4.25, 15.43], [-2.0, 2.83, 17.44], [4.01, 7.08, 17.44], [4.07, 5.59, 19.33], [-2.03, 4.31, 19.38], [-2.03, 3.0, 21.43], [4.06, 7.19, 21.16], [3.97, 5.41, 22.68], [-2.11, 4.19, 23.52], [-0.3, 3.56, 43.19], [-2.25, 8.19, 43.02], [-2.47, 6.08, 43.1], [2.0, 9.54, 43.02], [-0.27, 5.62, 42.81], [3.63, 8.37, 42.73], [5.45, 7.42, 43.06], [1.87, 13.73, 42.61], [1.62, 3.03, 42.58], [-0.31, 7.79, 42.57], [-1.43, 2.89, 41.51], [2.71, 7.52, 41.09], [-3.06, 8.06, 41.1], [4.58, 9.39, 41.18], [-3.0, 5.81, 41.02], [-7.11, 11.48, 41.08], [2.93, 11.77, 40.82], [-0.94, 5.01, 40.87], [0.48, 2.21, 40.89], [-5.22, 8.27, 40.7], [-0.28, 16.29, 39.45], [3.88, 8.36, 39.35], [6.04, 7.81, 39.36], [1.42, 4.92, 39.14], [1.67, 11.29, 39.1], [-2.29, 8.47, 39.08], [1.98, 9.19, 39.03], [-2.62, 6.28, 38.87], [-0.48, 5.73, 38.84], [-4.31, 9.15, 38.74], [-7.43, 11.45, 37.48], [2.91, 11.9, 37.36], [4.34, 9.06, 37.34], [0.47, 2.31, 37.33], [-1.63, 2.57, 37.2], [-5.54, 8.3, 37.2], [-1.17, 4.63, 37.07], [6.48, 6.02, 37.06], [0.67, 6.57, 37.04], [-3.2, 5.47, 36.92], [3.67, 6.33, 35.64], [1.75, 11.11, 35.6], [-6.45, 11.72, 35.55], [-2.21, 6.6, 35.38], [3.7, 8.46, 35.32], [-0.31, 5.63, 35.32], [1.6, 4.66, 35.26], [5.84, 8.03, 35.08], [5.66, 5.82, 35.04], [3.74, 10.59, 34.99], [-5.43, 8.61, 33.71], [-1.27, 4.68, 33.59], [0.93, 2.4, 33.57], [0.56, 6.63, 33.56], [-7.0, 11.52, 33.43], [-3.08, 5.78, 33.43], [6.94, 6.11, 33.31], [3.07, 7.86, 33.3], [-3.52, 7.86, 33.28], [-1.19, 2.63, 33.15], [3.72, 10.61, 31.87], [-0.14, 5.52, 31.83], [2.01, 13.46, 31.78], [5.43, 7.75, 31.61], [-2.31, 8.46, 31.55], [1.7, 2.79, 31.55], [-2.03, 6.34, 31.49], [-6.62, 11.96, 31.32], [3.54, 8.57, 31.27], [-0.31, 3.47, 31.23], [-3.41, 5.77, 29.9], [6.92, 6.24, 29.8], [0.31, 6.27, 29.78], [-3.56, 7.97, 29.84], [-5.63, 8.18, 29.59], [-1.54, 2.66, 29.62], [2.8, 7.5, 29.52], [2.46, 11.64, 29.42], [4.67, 9.38, 29.51], [-7.23, 11.06, 29.43], [-0.58, 3.65, 27.86], [-2.3, 8.38, 28.13], [-2.35, 6.17, 28.02], [1.75, 9.4, 27.63], [-0.26, 5.78, 27.77], [3.68, 8.47, 27.69], [5.54, 7.41, 27.69], [1.9, 13.58, 27.37], [1.47, 2.93, 27.49], [-0.31, 7.91, 27.48], [-1.6, 2.82, 26.13], [2.65, 7.38, 26.08], [-3.19, 8.08, 26.28], [4.73, 9.84, 26.44], [-2.7, 6.09, 25.81], [-7.09, 11.36, 26.0], [3.36, 12.02, 24.89], [-0.33, 6.3, 25.28], [0.27, 1.96, 25.76], [-5.05, 8.43, 25.6], [-0.3, 12.06, 43.19], [5.77, 5.36, 43.02], [-2.47, 14.58, 43.1], [-6.02, 12.38, 43.02], [-0.27, 14.12, 42.81], [-4.39, 11.21, 42.73], [-2.56, 10.25, 43.06], [1.87, 5.23, 42.61], [1.62, 11.53, 42.58], [-0.31, 16.29, 42.57], [-1.43, 11.39, 41.51], [-5.31, 10.35, 41.09], [4.95, 5.23, 41.1], [-3.43, 12.23, 41.18], [-3.0, 14.31, 41.02], [0.9, 8.65, 41.08], [2.93, 3.27, 40.82], [-0.94, 13.51, 40.87], [0.48, 10.71, 40.89], [2.79, 5.44, 40.7], [-0.28, 7.79, 39.45], [-4.13, 11.19, 39.35], [-1.97, 10.64, 39.36], [1.42, 13.42, 39.14], [1.67, 2.79, 39.1], [5.72, 5.64, 39.08], [-6.04, 12.02, 39.03], [-2.62, 14.78, 38.87], [-0.48, 14.23, 38.84], [3.7, 6.32, 38.74], [0.59, 8.62, 37.48], [2.91, 3.4, 37.36], [-3.68, 11.9, 37.34], [0.47, 10.81, 37.33], [-1.63, 11.07, 37.2], [2.47, 5.47, 37.2], [-1.17, 13.13, 37.07], [-1.53, 8.86, 37.06], [0.67, 15.07, 37.04], [-3.2, 13.98, 36.92], [-4.34, 9.17, 35.64], [1.75, 2.61, 35.6], [1.57, 8.89, 35.55], [-2.21, 15.1, 35.38], [-4.31, 11.29, 35.32], [-0.31, 14.13, 35.32], [1.6, 13.16, 35.26], [-2.17, 10.86, 35.08], [-2.36, 8.65, 35.04], [-4.28, 13.42, 34.99], [2.59, 5.78, 33.71], [-1.27, 13.18, 33.59], [0.93, 10.9, 33.57], [0.56, 15.13, 33.56], [1.02, 8.68, 33.43], [-3.08, 14.28, 33.43], [-1.08, 8.94, 33.31], [-4.95, 10.69, 33.3], [4.5, 5.02, 33.28], [-1.19, 11.14, 33.15], [-4.3, 13.45, 31.87], [-0.14, 14.02, 31.83], [2.01, 4.96, 31.78], [-2.58, 10.58, 31.61], [5.71, 5.63, 31.55], [1.7, 11.29, 31.55], [-2.03, 14.84, 31.49], [1.39, 9.13, 31.32], [-4.47, 11.4, 31.27], [-0.31, 11.97, 31.23], [-3.46, 14.29, 29.93], [-1.09, 9.13, 29.85], [0.34, 14.64, 29.78], [4.47, 5.13, 29.78], [2.38, 5.42, 29.68], [-1.51, 11.19, 29.65], [-5.16, 10.29, 29.47], [2.4, 3.18, 29.52], [-3.34, 12.25, 29.56], [0.82, 8.39, 29.35], [-0.22, 11.82, 28.02], [5.76, 5.35, 28.04], [-2.42, 14.43, 28.0], [-6.35, 12.22, 27.89], [-0.3, 13.99, 27.72], [-4.35, 11.44, 27.8], [-2.47, 10.47, 27.69], [1.78, 5.14, 27.62], [1.69, 11.43, 27.28], [-0.27, 16.12, 27.42], [-1.47, 11.37, 26.04], [-5.27, 10.38, 26.26], [4.92, 5.15, 26.11], [-3.38, 12.21, 25.23], [-2.91, 14.32, 25.8], [0.88, 8.4, 25.8], [3.09, 3.11, 26.28], [-0.96, 13.38, 25.83], [0.5, 10.77, 25.42], [2.9, 5.31, 25.86]], "relaxed_positions_A": [[4.0, 10.91, 7.89], [-2.01, 9.75, 7.21], [-2.0, 8.52, 9.33], [-4.01, 7.09, 9.44], [4.01, 11.32, 11.45], [-2.0, 9.89, 11.41], [-2.0, 8.5, 13.43], [-4.01, 7.08, 13.43], [-4.01, 5.67, 15.43], [-2.0, 9.92, 15.43], [-2.0, 8.5, 17.44], [-4.01, 7.08, 17.44], [3.97, 11.38, 19.47], [-2.02, 9.91, 19.48], [-2.05, 8.52, 21.53], [-4.07, 7.06, 21.54], [3.63, 11.11, 23.42], [-2.01, 9.7, 23.66], [-4.01, 10.91, 7.89], [-2.01, 15.41, 7.21], [-2.0, 14.18, 9.33], [-4.01, 12.76, 9.44], [-4.01, 11.32, 11.45], [-2.0, 15.56, 11.41], [-2.0, 14.17, 13.43], [-4.01, 12.75, 13.43], [-4.01, 11.33, 15.43], [-2.0, 15.58, 15.43], [-2.0, 14.17, 17.44], [-4.01, 12.75, 17.44], [-4.0, 11.36, 19.51], [-1.94, 15.51, 19.46], [-1.92, 14.06, 21.47], [-3.97, 12.72, 21.61], [-3.81, 11.4, 23.78], [5.97, 4.27, 23.37], [-0.0, 16.57, 7.89], [2.0, 4.08, 7.21], [2.0, 2.85, 9.33], [-0.0, 1.43, 9.44], [0.0, 16.99, 11.45], [2.0, 4.22, 11.41], [2.0, 2.83, 13.43], [0.0, 1.42, 13.43], [0.0, 0.0, 15.43], [2.0, 4.25, 15.43], [2.0, 2.83, 17.44], [0.0, 1.42, 17.44], [-8.0, 11.33, 19.4], [2.01, 4.25, 19.44], [2.09, 2.87, 21.48], [-0.01, 1.59, 21.32], [-0.05, 16.73, 22.77], [1.96, 4.33, 23.44], [-0.0, 5.24, 7.89], [2.0, 9.75, 7.21], [2.0, 8.52, 9.33], [-0.0, 7.09, 9.44], [0.0, 5.65, 11.45], [2.0, 9.89, 11.41], [2.0, 8.5, 13.43], [0.0, 7.08, 13.43], [0.0, 5.67, 15.43], [2.0, 9.92, 15.43], [2.0, 8.5, 17.44], [0.0, 7.08, 17.44], [-0.02, 5.67, 19.47], [1.97, 9.95, 19.38], [1.89, 8.37, 21.21], [-0.12, 7.01, 21.51], [-0.16, 5.65, 23.64], [2.09, 9.31, 23.34], [-0.0, 10.91, 7.89], [-6.01, 9.75, 7.21], [-6.01, 8.52, 9.33], [-0.0, 12.76, 9.44], [0.0, 11.32, 11.45], [-6.01, 9.89, 11.41], [-6.01, 8.5, 13.43], [0.0, 12.75, 13.43], [0.0, 11.33, 15.43], [-6.01, 9.92, 15.43], [-6.01, 8.5, 17.44], [0.0, 12.75, 17.44], [-0.03, 11.37, 19.52], [-6.01, 9.91, 19.45], [1.96, 14.16, 21.47], [0.06, 12.61, 21.71], [0.23, 10.77, 23.61], [-6.01, 10.06, 23.43], [4.0, 5.24, 7.89], [-2.01, 4.08, 7.21], [-2.0, 2.85, 9.33], [4.01, 7.09, 9.44], [4.01, 5.65, 11.45], [-2.0, 4.22, 11.41], [6.01, 8.5, 13.43], [4.01, 7.08, 13.43], [4.01, 5.67, 15.43], [-2.0, 4.25, 15.43], [-2.0, 2.83, 17.44], [4.01, 7.08, 17.44], [4.07, 5.58, 19.33], [-2.04, 4.3, 19.39], [-2.03, 2.99, 21.43], [4.04, 7.19, 21.16], [3.96, 5.41, 22.67], [-2.13, 4.19, 23.53], [-0.29, 3.57, 43.14], [-2.24, 8.2, 42.96], [-2.46, 6.09, 43.04], [2.01, 9.55, 42.96], [-0.26, 5.62, 42.76], [3.64, 8.38, 42.67], [5.47, 7.43, 43.01], [1.88, 13.74, 42.55], [1.63, 3.04, 42.52], [-0.3, 7.8, 42.51], [-1.41, 2.9, 41.45], [2.72, 7.53, 41.04], [-3.05, 8.07, 41.05], [4.59, 9.4, 41.12], [-2.99, 5.82, 40.97], [-7.1, 11.49, 41.02], [2.94, 11.78, 40.76], [-0.93, 5.02, 40.82], [0.49, 2.22, 40.83], [-5.21, 8.28, 40.65], [-0.26, 16.3, 39.39], [3.9, 8.37, 39.3], [6.06, 7.82, 39.3], [1.43, 4.93, 39.09], [1.68, 11.3, 39.04], [-2.28, 8.48, 39.03], [1.99, 9.2, 38.98], [-2.61, 6.29, 38.81], [-0.47, 5.74, 38.78], [-4.3, 9.16, 38.69], [-7.42, 11.46, 37.42], [2.92, 11.91, 37.3], [4.35, 9.07, 37.28], [0.48, 2.32, 37.27], [-1.62, 2.58, 37.14], [-5.53, 8.31, 37.14], [-1.16, 4.64, 37.01], [6.49, 6.03, 37.0], [0.68, 6.58, 36.99], [-3.19, 5.48, 36.86], [3.68, 6.34, 35.58], [1.76, 11.12, 35.54], [-6.44, 11.73, 35.5], [-2.2, 6.61, 35.32], [3.72, 8.47, 35.26], [-0.29, 5.64, 35.26], [1.61, 4.67, 35.2], [5.85, 8.04, 35.02], [5.67, 5.83, 34.98], [3.75, 10.6, 34.94], [-5.42, 8.62, 33.66], [-1.26, 4.69, 33.53], [0.94, 2.41, 33.52], [0.57, 6.64, 33.51], [-6.98, 11.53, 33.38], [-3.07, 5.79, 33.38], [6.95, 6.12, 33.25], [3.08, 7.87, 33.24], [-3.51, 7.87, 33.22], [-1.18, 2.64, 33.1], [3.73, 10.62, 31.82], [-0.13, 5.53, 31.77], [2.02, 13.47, 31.73], [5.44, 7.76, 31.56], [-2.3, 8.47, 31.49], [1.71, 2.8, 31.49], [-2.02, 6.35, 31.44], [-6.61, 11.97, 31.26], [3.55, 8.58, 31.22], [-0.3, 3.48, 31.17], [-3.4, 5.78, 29.87], [6.94, 6.25, 29.77], [0.35, 6.28, 29.75], [-3.54, 7.97, 29.8], [-5.61, 8.2, 29.57], [-1.55, 2.66, 29.59], [2.81, 7.5, 29.49], [2.47, 11.66, 29.4], [4.68, 9.4, 29.48], [-7.21, 11.07, 29.39], [-0.57, 3.65, 27.85], [-2.27, 8.37, 28.11], [-2.33, 6.17, 28.02], [1.76, 9.41, 27.64], [-0.26, 5.77, 27.77], [3.69, 8.49, 27.69], [5.54, 7.42, 27.7], [1.89, 13.57, 27.38], [1.48, 2.93, 27.49], [-0.29, 7.89, 27.49], [-1.6, 2.8, 26.14], [2.65, 7.38, 26.12], [-3.21, 8.06, 26.29], [4.77, 9.82, 26.45], [-2.71, 6.07, 25.83], [-7.06, 11.38, 26.02], [3.34, 11.99, 24.93], [-0.35, 6.29, 25.32], [0.27, 1.97, 25.8], [-5.06, 8.42, 25.61], [-0.29, 12.07, 43.14], [5.78, 5.36, 42.96], [-2.46, 14.59, 43.04], [-6.01, 12.39, 42.96], [-0.26, 14.13, 42.76], [-4.38, 11.22, 42.67], [-2.55, 10.26, 43.01], [1.88, 5.24, 42.55], [1.63, 11.54, 42.52], [-0.3, 16.3, 42.51], [-1.41, 11.4, 41.45], [-5.3, 10.36, 41.04], [4.96, 5.24, 41.05], [-3.42, 12.24, 41.12], [-2.99, 14.32, 40.97], [0.91, 8.66, 41.02], [2.94, 3.28, 40.76], [-0.93, 13.52, 40.82], [0.49, 10.72, 40.83], [2.8, 5.45, 40.65], [-0.26, 7.8, 39.39], [-4.12, 11.2, 39.3], [-1.96, 10.65, 39.3], [1.43, 13.43, 39.09], [1.68, 2.8, 39.04], [5.73, 5.65, 39.03], [-6.02, 12.03, 38.98], [-2.61, 14.79, 38.81], [-0.47, 14.24, 38.78], [3.71, 6.33, 38.69], [0.6, 8.63, 37.42], [2.92, 3.41, 37.3], [-3.67, 11.91, 37.28], [0.48, 10.82, 37.27], [-1.62, 11.08, 37.14], [2.49, 5.48, 37.14], [-1.16, 13.14, 37.01], [-1.52, 8.87, 37.0], [0.68, 15.08, 36.99], [-3.19, 13.98, 36.86], [-4.33, 9.18, 35.58], [1.76, 2.62, 35.54], [1.58, 8.9, 35.5], [-2.2, 15.11, 35.32], [-4.3, 11.3, 35.26], [-0.29, 14.14, 35.26], [1.61, 13.17, 35.2], [-2.16, 10.87, 35.02], [-2.35, 8.66, 34.98], [-4.27, 13.43, 34.94], [2.6, 5.79, 33.66], [-1.26, 13.19, 33.53], [0.94, 10.91, 33.52], [0.57, 15.14, 33.51], [1.03, 8.69, 33.38], [-3.07, 14.29, 33.38], [-1.06, 8.95, 33.25], [-4.94, 10.7, 33.24], [4.51, 5.03, 33.22], [-1.18, 11.15, 33.1], [-4.29, 13.46, 31.82], [-0.13, 14.03, 31.77], [2.02, 4.97, 31.73], [-2.57, 10.59, 31.56], [5.72, 5.64, 31.49], [1.71, 11.3, 31.49], [-2.02, 14.85, 31.44], [1.41, 9.14, 31.26], [-4.46, 11.41, 31.22], [-0.3, 11.98, 31.17], [-3.45, 14.3, 29.9], [-1.07, 9.13, 29.82], [0.38, 14.66, 29.74], [4.49, 5.14, 29.74], [2.4, 5.43, 29.64], [-1.52, 11.18, 29.63], [-5.15, 10.3, 29.45], [2.42, 3.2, 29.5], [-3.33, 12.26, 29.52], [0.83, 8.38, 29.33], [-0.24, 11.85, 28.0], [5.8, 5.36, 28.03], [-2.38, 14.47, 28.0], [-6.3, 12.23, 27.87], [-0.29, 14.01, 27.72], [-4.33, 11.42, 27.78], [-2.45, 10.45, 27.69], [1.77, 5.14, 27.61], [1.67, 11.43, 27.29], [-0.24, 16.14, 27.42], [-1.45, 11.4, 26.07], [-5.27, 10.35, 26.28], [4.93, 5.16, 26.12], [-3.38, 12.2, 25.3], [-2.9, 14.33, 25.83], [0.9, 8.4, 25.84], [3.1, 3.16, 26.28], [-0.96, 13.4, 25.85], [0.49, 10.75, 25.45], [2.92, 5.31, 25.88]], "largest_force_eV_per_A": 0.034}, "notes_on_the_results": {"known_limit": "Where our DFT code holds a lanthanide's 4f shell in the core, it uses pslibrary's PAW files with an added f projector. That projector was set by agreement with VASP, so a repeat in VASP isn't wholly independent. Our DFT code often warns that a k-mesh, which is shifted off Γ, lacks the crystal's symmetry. For 107 bulk crystals with that warning, the HSE06 gaps were within 0.1 eV of VASP's. Its effect on the slabs is untested. ", "warnings": ["In the slab of Lu₂O₃, the elements' potentials have shifted from the bulk's by amounts that differ by 0.27 eV, and their mean places its edges.", "The joined cell has rearranged, moving an atom of O in Lu₂O₃ by 1.4 Å, and another search could end elsewhere."]}, "run_times": ["structure search with the learned potential PET-MAD and D3 (308 atoms): 818 s on 16 vCPUs (AMD EPYC).", "r²SCAN+rVV10 potentials and edges of a bulk crystal in our DFT code (2 atoms): 4 s on 16 vCPUs (AMD EPYC).", "HSE06 band edges of a bulk crystal in our DFT code (2 atoms): 6 s on 16 vCPUs (AMD EPYC).", "r²SCAN+rVV10 potentials and edges of a bulk crystal in our DFT code (40 atoms): 13 s on 16 vCPUs (AMD EPYC).", "HSE06 band edges of a bulk crystal in our DFT code (40 atoms): 102 s on 60 vCPUs (AMD EPYC).", "r²SCAN+rVV10 relaxation of a slab in our DFT code, 4 runs (200 to 308 atoms): 1,566 to 18,011 s each on 16 vCPUs (AMD EPYC).", "r²SCAN+rVV10 single point of a slab in our DFT code, 4 runs (200 to 308 atoms): 661 to 7,014 s each on 16 vCPUs (AMD EPYC, Intel Xeon).", "r²SCAN+rVV10 relaxation of a slab in our DFT code (108 atoms): 110 s on 16 vCPUs (Intel Xeon).", "r²SCAN+rVV10 single point of a slab in our DFT code (108 atoms): 70 s on 16 vCPUs (Intel Xeon)."]}